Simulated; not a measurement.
{"material": "R-3c TeO₃(01-12) on C2/c Ta₂O₅(111)", "family": "junctions of semiconductors and insulators", "design": {"substrate": "Ta2O5", "film": "TeO3", "fit": 1}, "method": "One abrupt interface between two stoichiometric slabs in vacuum, at 0 K, with the film strained to the substrate. Indices are on the axes of each space group's standard setting. Each crystal was relaxed beforehand in r²SCAN+rVV10 in VASP. The learned potential PET-MAD ranked its faces and endings, and with D3 chose the arrangement, and but for magnetic metals and some other magnets set the film's thinning and inner displacements and each slab's far face, which DFT holds as they are. r²SCAN+rVV10 in our DFT code (PAW, 480 eV, dipole correction) relaxed up to 6 Å on each side of the interface, and the same atoms of each slab alone, for up to three pairs of endings. The values are those of the pair with the highest work of separation less the cost of its two cuts, which is the potential's less what the bare slabs gain in DFT. Band edges are those of the unstrained bulk crystals in HSE06, plus any spin–orbit shift from r²SCAN in VASP, lined up by the atoms' potentials in each slab's middle, and followed to the interface along any field there.", "check_against_measurements": {"summary": "The valence offsets were compared with published measurements on 103 pairs, whatever face was measured, and the conduction offsets on 40, many of them derived from measured gaps. They were 0.91 and 0.93 eV off (root mean square). Half of the valence offsets were within 0.38 eV, but 19 missed by over 1 eV, and the worst by 3.9 eV. Sorted afterwards, those with a face that is said to be made neutral by a partly filled plane, or with a warning of a field, did no better than predicting no change, and those with a gap of over 6 eV were about 1.2 eV off. The work and the dipole are unchecked. About a fifth of the library was added after this comparison: most of its magnets, ordered alloys and semimetals, every crystal of over 24 atoms, and those with Pr, Nd or a noble gas.", "properties": {"valence offset": {"bar": "missed, with a mean error in a change of 0.92 eV, against a bar of 0.35 and 1.76 for predicting no change", "least_change_taken_as_resolved": "0.95 eV"}, "conduction offset": {"bar": "missed, with a mean error in a change of 0.70 eV, against a bar of 0.35 and 1.42 for predicting no change", "least_change_taken_as_resolved": "0.95 eV"}}}, "known_limit": "Our DFT code often warns that a k-mesh, which is shifted off Γ, lacks the crystal's symmetry. For 107 bulk crystals with that warning, the HSE06 gaps were within 0.1 eV of VASP's. Its effect on the slabs is untested.", "warnings": ["This is the B form of Ta₂O₅, which is made under pressure, and not the form of usual films.", "Nothing tests how far the two crystals would react in time, or whether this interface could be grown. Other faces, endings or oxygen contents can give very different values."], "caution": "Some of these results are doubtful; see the notes after them.", "substrate": {"formula": "Ta2O5", "space_group": "C2/c", "lattice_lengths_A": [12.798, 4.838, 5.511], "face": "(111)", "cells_in_the_ending": 1, "outer_planes_before_relaxing": "O₂, Ta₂O₂ at 0.8 Å, O₂ at 1.3 Å, Ta₂O₂ at 1.9 Å", "on_the_relaxed_bare_face": "each element's outermost atom lies at a depth of 0.0 Å for O and 0.8 Å for Ta", "hse06_gap_eV": 4.69, "r2scan_rvv10_gap_without_spin_orbit_coupling_eV": 3.68, "spin_orbit_coupling_included": true, "bare_ionisation_energy_eV": 8.27, "bare_electron_affinity_eV": 3.59}, "film": {"formula": "TeO3", "space_group": "R-3c", "lattice_lengths_A": [4.883, 4.883, 13.041], "face": "(01-12)", "cells_in_the_ending": 1, "outer_planes_before_relaxing": "O, O₂ at 1.3 Å, Te₂ at 1.8 Å, O₂ at 2.3 Å (the cut goes through a plane of O₂, and leaves it partly filled, with O)", "on_the_relaxed_bare_face": "each element's outermost atom lies at a depth of 0.0 Å for O and 1.6 Å for Te", "note": "The lattice lengths are the unstrained crystal's, and the bare levels the strained film's.", "hse06_gap_eV": 3.15, "r2scan_rvv10_gap_without_spin_orbit_coupling_eV": 2.13, "spin_orbit_coupling_included": true, "bare_ionisation_energy_eV": 11.2, "bare_electron_affinity_eV": 8.05}, "fit": "2 cells of TeO₃(01-12) on 1 of Ta₂O₅(111), with [2-201] along [1-10], in 50.1 Å² and 180 atoms; the film is strained by +3.0% and −3.9% in the plane and −0.7% along its normal", "values": {"valence_offset_eV": -1.4, "conduction_offset_eV": -2.94, "work_of_separation_J_per_m2": 1.74, "shortest_distance_across_A": 1.86, "interface_dipole_eV": 1.52, "alignment": "staggered (type II), with the lower conduction edge in TeO₃ and the higher valence edge in Ta₂O₅"}, "standard_errors": {}, "definitions": {"valence_offset_eV": "The film's valence edge less the substrate's.", "conduction_offset_eV": "The film's conduction edge less the substrate's.", "work_of_separation_J_per_m2": "The energy to part the interface into two relaxed slabs, with the film still strained.", "shortest_distance_across_A": "The shortest distance between an atom of the substrate and one of the film.", "interface_dipole_eV": "How far joining raises the film's levels against the substrate's, from where a common vacuum level puts them."}, "search": ["the learned potential PET-MAD, with D3's dispersion, relaxed 32 placings, and has a work of separation of 1.69 J/m² for this one", "Ta₂O₅ ends, before relaxing and in one cell of its face, in O₂, Ta₂O₂ at 0.8 Å, O₂ at 1.3 Å, Ta₂O₂ at 1.9 Å", "TeO₃ ends, before relaxing and in one cell of its face, in O, O₂ at 1.3 Å, Te₂ at 1.8 Å, O₂ at 2.3 Å (the cut goes through a plane of O₂, and leaves it partly filled, with O)"], "other_endings": [], "bonding": "shortest distance across 1.86 Å (Te–O, the film's atom first); contacts within 1.17 times their covalent radii and 0.7 Å of both atoms' shortest: Te–O 4.0 per nm² at 1.86–1.92 Å, O–Ta 8.0 per nm² at 2.01–2.43 Å", "structure": {"cell_A": [[6.841, 0.0, 0.0], [-0.434, 7.32, 0.0], [0.0, 0.0, 56.0]], "symbols": "O O O Ta O Ta O O Ta O Ta O O O O O O Ta O Ta O O Ta O Ta O O O O O O Ta O Ta O O Ta O Ta O O O O O O Ta O Ta O O Ta O Ta O O O O O O Ta O Ta O O Ta O Ta O O O O O O Ta O Ta O O Ta O Ta O O O O O O Te Te O O O O O O Te Te O O O O O O Te Te O O O O O O Te Te O O O O O O Te Te O O O O O O Te Te O O O O O O Te Te O O O O O O Te Te O O O O O O Te Te O O O O O O Te Te O O O O O O Te Te O O O O O O Te Te O O O", "substrate_atoms": 84, "positions_from_the_learned_potential_A": [[-0.03, 6.26, 7.33], [2.84, 6.93, 7.48], [1.91, 4.12, 7.95], [0.03, 4.46, 8.14], [4.9, 4.38, 8.11], [0.15, 0.58, 8.29], [-0.09, 2.36, 7.76], [3.64, 2.03, 8.78], [3.43, 3.82, 9.13], [5.51, 0.1, 9.23], [3.55, 0.09, 9.12], [1.54, 0.64, 9.51], [0.15, 4.94, 9.86], [2.74, 5.66, 10.04], [1.96, 3.2, 10.68], [4.52, 3.85, 10.82], [3.56, 0.96, 11.29], [1.61, 1.49, 11.56], [6.51, 1.55, 11.52], [1.42, 5.09, 11.53], [1.0, 6.84, 11.88], [4.97, 6.3, 12.11], [5.09, 0.75, 12.52], [-0.04, 4.29, 12.49], [4.9, 4.38, 12.54], [2.85, 4.94, 12.84], [1.89, 2.04, 13.26], [4.46, 2.63, 13.38], [3.68, 0.18, 14.01], [6.25, 0.76, 14.14], [4.85, 5.19, 14.56], [2.82, 5.73, 14.83], [0.91, 5.82, 14.84], [3.06, 2.04, 14.85], [2.72, 3.8, 15.28], [-0.15, 3.23, 15.42], [6.36, 4.99, 15.85], [1.66, 1.21, 15.86], [6.59, 1.3, 15.87], [4.56, 1.84, 16.14], [3.17, 6.27, 16.56], [5.74, 6.85, 16.69], [4.96, 4.4, 17.31], [0.68, 4.99, 17.44], [6.56, 2.09, 17.86], [4.53, 2.63, 18.13], [2.62, 2.73, 18.14], [4.33, 6.26, 18.16], [4.43, 0.71, 18.58], [1.56, 0.13, 18.72], [1.23, 1.89, 19.15], [2.94, 5.43, 19.16], [1.03, 5.53, 19.18], [5.84, 6.07, 19.44], [4.88, 3.17, 19.86], [0.61, 3.76, 19.99], [6.67, 1.3, 20.62], [2.4, 1.89, 20.74], [1.0, 6.32, 21.16], [5.86, 6.85, 21.42], [3.89, 6.92, 21.41], [6.0, 3.17, 21.51], [5.7, 4.97, 21.92], [2.7, 4.44, 22.41], [2.54, 6.29, 22.48], [4.55, 2.39, 22.4], [2.58, 2.47, 22.53], [0.69, 2.89, 22.58], [6.5, 0.17, 23.12], [2.1, 0.63, 23.24], [0.41, 5.51, 24.67], [3.49, 6.35, 24.17], [3.12, 2.63, 24.64], [0.32, 4.16, 25.9], [5.28, 3.86, 25.95], [0.51, 0.48, 24.83], [0.46, 2.34, 25.07], [4.04, 1.56, 27.32], [3.53, 3.22, 26.29], [5.69, 0.21, 25.6], [3.42, 6.75, 26.0], [2.14, 0.19, 25.93], [0.29, 5.29, 27.43], [2.65, 4.92, 26.15], [2.67, 3.14, 48.67], [3.77, 5.34, 47.34], [5.16, 2.99, 47.6], [3.33, 3.4, 47.01], [3.13, 7.01, 46.66], [3.06, 1.5, 46.4], [5.29, 0.31, 46.22], [6.31, 2.65, 44.99], [3.96, 3.72, 45.15], [4.14, 1.28, 43.79], [1.85, 2.55, 43.9], [3.36, 6.74, 43.24], [3.57, 3.09, 43.32], [6.61, 1.22, 42.81], [5.29, 3.65, 42.7], [3.13, 2.46, 41.51], [4.01, 7.14, 41.51], [4.17, 4.73, 40.2], [5.49, 2.3, 40.31], [3.78, 2.87, 39.74], [3.56, 6.53, 39.74], [3.39, 1.02, 39.28], [2.07, 3.44, 39.17], [-0.08, 2.26, 37.98], [4.43, 3.28, 37.98], [4.59, 0.86, 36.67], [2.27, 2.09, 36.79], [3.76, 6.33, 36.22], [3.98, 2.67, 36.22], [3.38, 4.47, 35.76], [5.7, 3.24, 35.65], [3.54, 2.05, 34.46], [4.41, 6.73, 34.46], [4.58, 4.32, 33.15], [5.89, 1.89, 33.26], [4.18, 2.45, 32.69], [3.97, 6.11, 32.7], [3.82, 0.58, 32.18], [2.49, 2.99, 32.07], [0.39, 1.86, 30.85], [4.82, 2.83, 30.88], [5.03, 0.31, 29.69], [2.72, 1.62, 29.72], [4.17, 5.77, 29.19], [4.48, 2.04, 29.17], [3.89, 3.85, 28.53], [6.15, 2.66, 28.44], [1.62, 2.83, 27.27], [5.87, 6.8, 48.67], [0.56, 1.68, 47.34], [1.52, 6.65, 47.6], [-0.3, 7.06, 47.01], [-0.07, 3.35, 46.66], [6.26, 5.16, 46.4], [1.65, 3.97, 46.22], [2.68, 6.31, 44.99], [0.76, 0.06, 45.15], [0.51, 4.94, 43.79], [5.05, 6.21, 43.9], [0.16, 3.08, 43.24], [-0.06, 6.75, 43.32], [2.97, 4.88, 42.81], [1.65, 7.31, 42.7], [6.34, 6.12, 41.51], [0.8, 3.48, 41.51], [0.97, 1.06, 40.2], [1.85, 5.96, 40.31], [0.14, 6.53, 39.74], [0.36, 2.87, 39.74], [-0.25, 4.68, 39.28], [5.27, 7.1, 39.17], [3.12, 5.92, 37.98], [0.79, 6.94, 37.98], [0.96, 4.52, 36.67], [5.47, 5.75, 36.79], [0.56, 2.67, 36.22], [0.34, 6.33, 36.22], [0.17, 0.81, 35.76], [2.06, 6.9, 35.65], [-0.1, 5.71, 34.46], [1.21, 3.07, 34.46], [1.38, 0.66, 33.15], [2.25, 5.55, 33.26], [0.54, 6.11, 32.69], [0.77, 2.46, 32.67], [0.18, 4.26, 32.19], [5.67, 6.65, 32.08], [3.51, 5.4, 30.92], [1.15, 6.55, 30.9], [1.37, 4.11, 29.65], [5.88, 5.28, 29.8], [1.06, 2.27, 29.07], [0.72, 5.9, 29.15], [0.66, 0.38, 28.56], [2.47, 6.36, 28.52], [4.65, 6.13, 27.44]], "relaxed_positions_A": [[-0.03, 6.26, 7.33], [2.84, 6.93, 7.48], [1.91, 4.12, 7.95], [0.03, 4.46, 8.14], [4.9, 4.38, 8.11], [0.15, 0.58, 8.29], [-0.09, 2.36, 7.76], [3.64, 2.03, 8.78], [3.43, 3.82, 9.13], [5.51, 0.1, 9.23], [3.55, 0.09, 9.12], [1.54, 0.64, 9.51], [0.15, 4.94, 9.86], [2.74, 5.66, 10.04], [1.96, 3.2, 10.68], [4.52, 3.85, 10.82], [3.56, 0.96, 11.29], [1.61, 1.49, 11.56], [6.51, 1.55, 11.52], [1.42, 5.09, 11.53], [1.0, 6.84, 11.88], [4.97, 6.3, 12.11], [5.09, 0.75, 12.52], [-0.04, 4.29, 12.49], [4.9, 4.38, 12.54], [2.85, 4.94, 12.84], [1.89, 2.04, 13.26], [4.46, 2.63, 13.38], [3.68, 0.18, 14.01], [6.25, 0.76, 14.14], [4.85, 5.19, 14.56], [2.82, 5.73, 14.83], [0.91, 5.82, 14.84], [3.06, 2.04, 14.85], [2.72, 3.8, 15.28], [-0.15, 3.23, 15.42], [6.36, 4.99, 15.85], [1.66, 1.21, 15.86], [6.59, 1.3, 15.87], [4.56, 1.84, 16.14], [3.17, 6.27, 16.56], [5.74, 6.85, 16.69], [4.96, 4.4, 17.31], [0.68, 4.99, 17.44], [6.56, 2.09, 17.86], [4.53, 2.63, 18.13], [2.62, 2.73, 18.14], [4.33, 6.26, 18.16], [4.43, 0.71, 18.58], [1.56, 0.13, 18.72], [1.23, 1.89, 19.15], [2.94, 5.43, 19.16], [1.03, 5.53, 19.18], [5.84, 6.07, 19.44], [4.88, 3.17, 19.86], [0.61, 3.76, 19.99], [6.67, 1.3, 20.62], [2.4, 1.89, 20.74], [1.0, 6.32, 21.16], [5.85, 6.85, 21.39], [3.89, 6.95, 21.38], [6.0, 3.17, 21.5], [5.69, 4.97, 21.93], [2.71, 4.44, 22.38], [2.54, 6.29, 22.43], [4.56, 2.39, 22.43], [2.58, 2.46, 22.51], [0.68, 2.88, 22.6], [6.5, 0.18, 23.11], [2.13, 0.62, 23.25], [0.37, 5.53, 24.7], [3.51, 6.29, 24.14], [3.1, 2.65, 24.64], [0.3, 4.16, 25.89], [5.26, 3.86, 25.97], [0.51, 0.48, 24.81], [0.46, 2.35, 25.1], [4.05, 1.59, 27.36], [3.51, 3.21, 26.28], [5.69, 0.23, 25.6], [3.43, 6.72, 25.93], [2.19, 0.22, 25.9], [0.27, 5.27, 27.45], [2.61, 4.9, 26.17], [2.66, 3.13, 48.66], [3.76, 5.33, 47.34], [5.14, 2.97, 47.6], [3.32, 3.38, 47.01], [3.12, 6.99, 46.66], [3.05, 1.49, 46.4], [5.28, 0.29, 46.22], [6.3, 2.64, 44.99], [3.95, 3.7, 45.14], [4.13, 1.26, 43.78], [1.84, 2.53, 43.9], [3.35, 6.73, 43.24], [3.56, 3.08, 43.32], [6.6, 1.21, 42.8], [5.28, 3.63, 42.69], [3.12, 2.45, 41.5], [3.99, 7.13, 41.5], [4.16, 4.71, 40.19], [5.47, 2.28, 40.31], [3.77, 2.86, 39.74], [3.55, 6.52, 39.74], [3.38, 1.0, 39.28], [2.06, 3.43, 39.17], [-0.1, 2.24, 37.98], [4.41, 3.26, 37.98], [4.58, 0.85, 36.67], [2.26, 2.08, 36.78], [3.75, 6.31, 36.22], [3.97, 2.65, 36.22], [3.36, 4.46, 35.76], [5.68, 3.22, 35.65], [3.53, 2.04, 34.46], [4.4, 6.72, 34.45], [4.57, 4.3, 33.15], [5.88, 1.87, 33.26], [4.18, 2.43, 32.69], [3.96, 6.09, 32.7], [3.82, 0.56, 32.22], [2.48, 2.96, 32.11], [0.4, 1.85, 30.88], [4.8, 2.8, 30.91], [4.99, 0.32, 29.69], [2.71, 1.65, 29.74], [4.16, 5.78, 29.18], [4.47, 2.05, 29.18], [3.89, 3.87, 28.59], [6.15, 2.64, 28.51], [1.61, 2.81, 27.33], [5.86, 6.79, 48.66], [0.55, 1.67, 47.34], [1.51, 6.63, 47.6], [-0.31, 7.04, 47.01], [-0.09, 3.33, 46.66], [6.25, 5.15, 46.4], [1.64, 3.95, 46.22], [2.66, 6.3, 44.99], [0.74, 0.04, 45.14], [0.49, 4.92, 43.78], [5.04, 6.19, 43.9], [0.15, 3.07, 43.24], [-0.07, 6.74, 43.32], [2.96, 4.87, 42.8], [1.64, 7.29, 42.69], [6.33, 6.11, 41.5], [0.79, 3.47, 41.5], [0.96, 1.05, 40.19], [1.84, 5.94, 40.31], [0.13, 6.52, 39.74], [0.35, 2.86, 39.74], [-0.26, 4.66, 39.28], [5.26, 7.09, 39.17], [3.11, 5.9, 37.98], [0.78, 6.92, 37.98], [0.94, 4.51, 36.67], [5.46, 5.74, 36.78], [0.55, 2.65, 36.22], [0.33, 6.31, 36.22], [0.16, 0.8, 35.76], [2.05, 6.88, 35.65], [-0.11, 5.7, 34.46], [1.2, 3.06, 34.45], [1.36, 0.64, 33.15], [2.24, 5.53, 33.26], [0.53, 6.1, 32.69], [0.76, 2.43, 32.67], [0.19, 4.24, 32.22], [5.66, 6.62, 32.11], [3.53, 5.42, 30.93], [1.13, 6.5, 30.92], [1.34, 4.1, 29.67], [5.86, 5.31, 29.8], [1.06, 2.26, 29.09], [0.71, 5.88, 29.16], [0.67, 0.38, 28.6], [2.44, 6.34, 28.57], [4.63, 6.13, 27.44]], "largest_force_eV_per_A": 0.046}, "notes_on_the_results": {"warnings": ["Alone, the slab of TeO₃ has states deep in its gap, as a face that isn't fully reconstructed does. Its bare levels, the dipole and the work may therefore be far from a real surface's, and so may the line-up where the crystals hardly bond.", "The joined cell has rearranged, moving an atom of O in Ta₂O₅ by 2.1 Å, and another search could end elsewhere.", "The crystals have begun to react or mix, and the values include that. These atoms have lost at least half of their shortest bonds to their own crystal, and are bonded to the other: 1 O of Ta₂O₅ (from Ta to Te)."]}, "run_times": ["structure search with the learned potential PET-MAD and D3 (180 atoms): 460 s on 16 vCPUs (AMD EPYC).", "r²SCAN+rVV10 potentials and edges of a bulk crystal in our DFT code, 2 runs (8 to 14 atoms): 7 to 9 s each on 16 vCPUs (Intel Xeon).", "HSE06 band edges of a bulk crystal in our DFT code, 2 runs (8 to 14 atoms): 10 to 11 s each on 16 vCPUs (AMD EPYC).", "r²SCAN+rVV10 relaxation of a slab in our DFT code, 3 runs (84 to 180 atoms): 87 to 601 s each on 16 vCPUs (AMD EPYC, Intel Xeon).", "r²SCAN+rVV10 single point of a slab in our DFT code, 3 runs (84 to 180 atoms): 77 to 291 s each on 16 vCPUs (AMD EPYC, Intel Xeon)."]}